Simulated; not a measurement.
{"material": "P4₂/n Zr₃Ge(110) on P31c Si₃N₄(10-10)", "family": "metals on semiconductors and insulators", "design": {"substrate": "Si3N4 P31c", "film": "Zr3Ge", "fit": 1}, "method": "One abrupt interface between two stoichiometric slabs in vacuum, at 0 K, with the film strained to the substrate. Indices are on the axes of each space group's standard setting. Each crystal was relaxed beforehand in r²SCAN+rVV10 in VASP. The learned potential PET-MAD ranked its faces and endings, and with D3 chose the arrangement, and but for magnetic metals and some other magnets set the film's thinning and inner displacements and each slab's far face, which DFT holds as they are. r²SCAN+rVV10 in our DFT code (PAW, 480 eV, dipole correction) relaxed up to 6 Å on each side of the interface, and the same atoms of each slab alone, for up to three pairs of endings. The values are those of the pair with the highest work of separation less the cost of its two cuts, which is the potential's less what the bare slabs gain in DFT. Band edges are those of the unstrained bulk crystals in HSE06, plus any spin–orbit shift from r²SCAN in VASP, lined up by the atoms' potentials in each slab's middle, and followed to the interface along any field there.", "check_against_measurements": {"summary": "The barriers were compared with published measurements on 249 pairs, whatever face was measured and with a pair's two barriers related by its measured gap, and were 0.45 eV off for electrons and 0.53 for holes (root mean square), with the largest misses on wide gaps. Their differences between two substrates under one metal beat predicting none, though for electrons only narrowly without the gaps of over 5 eV, but those between two metals on one substrate didn't: they were 0.44 eV off against 0.38, though 70% of those measured at 0.2 eV or more had the right sign. The works were compared with those of 62 pairs, mostly from liquid drops on ceramics or glass and then raised by 28% (the median by which the solid metals' calculated surface energies exceed their liquids' measured surface tensions), and were 0.76 J/m² too high on average, most of all on nitrides, SiC and diamond, and their differences were worse than predicting none (1.04 against 0.54 J/m²). The dipole is unchecked. Where two metals' barriers were calculated to differ by 0.65 eV or more, the measured difference was typically a third of that, so a ranking of metals is the calculation's, and may not hold in real contacts. The 25 electron barriers that were calculated at 0.6 eV or less, with 1.5 eV or more for holes, were 0.5 eV too low on average. About a fifth of the library was added after this comparison: most of its magnets, ordered alloys and semimetals, every crystal of over 24 atoms, and those with Pr, Nd or a noble gas. Eleven electron barriers with those metals, seven of them Cr's, were then 0.77 eV off, or 0.43 without Cr on BN, which was 2.2 eV too low. Three more were stopped unfinished.", "properties": {"electron barrier": {"bar": "missed, with an error in a change of substrate of 0.63 eV, against a bar of 0.40 and 1.31 for predicting no change", "least_change_taken_as_resolved": "0.65 eV"}, "hole barrier": {"bar": "missed, with an error in a change of substrate of 0.80 eV, against a bar of 0.40 and 1.71 for predicting no change", "least_change_taken_as_resolved": "0.8 eV"}}, "failed": {"a barrier's change between two metals on one substrate": "an error of 0.44 eV, against a bar of 0.40 and 0.38 for predicting no change", "work of separation": "an error in a change of 1.04 J/m², against a bar of 0.45 and 0.54 for predicting no change"}}, "known_limit": "Against measurements of liquid metals on crystals with a gap, this method's works of separation did worse than predicting no change. They are those of ideal, clean faces, and can be many times the measured ones, above all on diamond, SiC and nitrides.", "warnings": ["Only those faces of Si₃N₄ that have small cells were tried, so it may have one of lower energy.", "Only those faces of Zr₃Ge that have small cells were tried, so it may have one of lower energy.", "Nothing tests how far the two crystals would react in time, or whether this interface could be grown. Other faces, endings or oxygen contents can give very different values."], "caution": "Some of these results are doubtful; see the notes after them.", "substrate": {"formula": "Si3N4", "space_group": "P31c", "lattice_lengths_A": [7.744, 7.744, 5.614], "face": "(10-10)", "cells_in_the_ending": 1, "outer_planes_before_relaxing": "Si, SiN at 0.7 Å, N₄ at 1.2 Å, Si at 1.7 Å (the cut goes through a plane of Si₂, and leaves it partly filled, with Si)", "on_the_relaxed_bare_face": "each element's outermost atom lies at a depth of 0.0 Å for N and 0.4 Å for Si", "hse06_gap_eV": 6.14, "r2scan_rvv10_gap_without_spin_orbit_coupling_eV": 5.31, "spin_orbit_coupling_included": false, "bare_ionisation_energy_eV": 8.05, "bare_electron_affinity_eV": 1.9}, "film": {"formula": "Zr3Ge", "space_group": "P4_2/n", "lattice_lengths_A": [11.079, 11.079, 5.46], "face": "(110)", "cells_in_the_ending": 1, "outer_planes_before_relaxing": "Zr₄, Zr₄ at 0.5 Å, Zr₂ at 1.8 Å, Ge₂ at 2.3 Å", "on_the_relaxed_bare_face": "each element's outermost atom lies at a depth of 0.0 Å for Zr and 2.3 Å for Ge", "note": "The lattice lengths are the unstrained crystal's, and the bare levels the strained film's.", "bare_work_function_eV": 3.78}, "fit": "1 cell of Zr₃Ge(110) on 2 of Si₃N₄(10-10), with [001] along [0001], in 86.9 Å² and 232 atoms; the film is strained by +2.8% and −1.1% in the plane and −0.6% along its normal", "values": {"electron_barrier_eV": 3.48, "hole_barrier_eV": 2.66, "work_of_separation_J_per_m2": 4.06, "shortest_distance_across_A": 2.18, "interface_dipole_eV": -1.61}, "standard_errors": {}, "definitions": {"electron_barrier_eV": "The substrate's conduction edge less the Fermi level.", "hole_barrier_eV": "The Fermi level less the substrate's valence edge.", "work_of_separation_J_per_m2": "The energy to part the interface into two relaxed slabs, with the film still strained.", "shortest_distance_across_A": "The shortest distance between an atom of the substrate and one of the film.", "interface_dipole_eV": "How far joining raises the film's levels against the substrate's, from where a common vacuum level puts them."}, "search": ["the learned potential PET-MAD, with D3's dispersion, relaxed 96 placings of 6 pairs of endings, and has a work of separation of 4.13 J/m² for this one", "Si₃N₄ ends, before relaxing and in one cell of its face, in Si, SiN at 0.7 Å, N₄ at 1.2 Å, Si at 1.7 Å (the cut goes through a plane of Si₂, and leaves it partly filled, with Si)", "Zr₃Ge ends, before relaxing and in one cell of its face, in Zr₄, Zr₄ at 0.5 Å, Zr₂ at 1.8 Å, Ge₂ at 2.3 Å"], "other_endings": ["in the same DFT with Si₃N₄ ending in N₂, Si₂N at 0.5 Å, Si at 1.1 Å, Si at 1.7 Å (the cut goes through a plane of N₄, and leaves it partly filled, with N₂), which ranks 0.33 J/m² behind: electron barrier 3.72 eV, hole barrier 2.42 eV, dipole −2.24 eV and work of separation 3.96 J/m², with a bare ionisation energy of 8.44 eV for Si₃N₄ and Zr–N nearest across (its joined cell's furthest atom, of N, moved 0.59 Å; less sure, for a rearranged bare slab)", "in the same DFT with Zr₃Ge ending in Zr₄, Zr₂Ge₂ at 0.5 Å, Ge₂ at 1.1 Å, Zr₂ at 1.6 Å, which ranks 0.85 J/m² behind: electron barrier 3.84 eV, hole barrier 2.30 eV, dipole −2.28 eV and work of separation 3.09 J/m², with a bare work function of 3.47 eV for Zr₃Ge and Zr–N nearest across (its joined cell's furthest atom, of Zr, moved 0.77 Å; less sure, for states deep in a bare slab's gap and a rearranged bare slab)"], "bonding": "shortest distance across 2.18 Å (Zr–N, the film's atom first); contacts within 1.17 times their covalent radii and 0.7 Å of both atoms' shortest: Zr–N 20.7 per nm² at 2.18–2.74 Å, Zr–Si 19.6 per nm² at 2.48–3.04 Å", "structure": {"cell_A": [[5.614, 0.0, 0.0], [0.0, 15.488, 0.0], [0.0, 0.0, 48.0]], "symbols": "Si Si N N N N N Si Si Si Si N N N N N N Si Si Si Si N N N N N Si Si Si Si N N N N N Si Si Si Si N N N N N N Si Si Si Si N N N N N Si Si Si Si N N N N N Si Si Si Si N N N N N N Si Si Si Si N N N N N Si Si Si Si N N N N N Si Si Si Si N N N N N N Si Si Si Si N N N N N Si Si Si Si N N N N N Si Si Si Si N N N N N N Si Si Si Si N N N N N Si Si Si Si N N N N N Si Si Si Si N N N N N N Si Si Si Si N N N N N Si Si Zr Zr Ge Ge Zr Zr Ge Ge Zr Zr Zr Zr Zr Zr Zr Zr Ge Ge Zr Zr Ge Ge Zr Zr Zr Zr Zr Zr Zr Zr Zr Zr Zr Zr Ge Ge Zr Zr Ge Ge Zr Zr Zr Zr Zr Zr Zr Zr Ge Ge Zr Zr Ge Ge Zr Zr Zr Zr Zr Zr Zr Zr Zr Zr", "substrate_atoms": 168, "positions_from_the_learned_potential_A": [[5.57, 0.75, 6.96], [2.64, 2.34, 7.58], [1.6, 1.05, 7.1], [4.28, 1.63, 7.43], [2.19, 3.83, 7.23], [0.08, 6.88, 7.45], [2.95, 6.31, 7.8], [1.68, 7.31, 8.06], [4.45, 6.42, 8.57], [4.41, 1.58, 9.25], [2.66, 4.72, 8.55], [4.35, 4.86, 9.24], [2.89, 2.3, 9.4], [1.59, 7.73, 9.73], [4.46, 7.7, 9.74], [0.17, 2.43, 9.73], [1.47, 4.97, 9.86], [5.58, 4.11, 10.17], [1.6, 1.61, 10.26], [1.62, 6.41, 10.81], [4.44, 7.4, 11.41], [0.22, 6.51, 11.83], [3.02, 6.5, 11.81], [5.3, 3.87, 11.9], [1.53, 1.69, 11.98], [4.34, 1.16, 12.29], [5.61, 2.3, 12.56], [5.61, 5.22, 12.94], [2.81, 1.35, 13.11], [2.81, 6.17, 13.49], [1.53, 5.03, 13.76], [4.34, 5.56, 14.06], [2.49, 7.74, 14.14], [0.22, 2.66, 14.24], [3.02, 2.63, 14.26], [1.64, 3.56, 14.68], [4.45, 2.56, 15.25], [4.45, 5.5, 15.8], [2.81, 0.22, 15.83], [4.34, 1.03, 16.07], [3.02, 6.32, 16.35], [1.64, 3.87, 16.38], [4.45, 3.87, 16.38], [0.22, 6.32, 16.4], [1.53, 1.03, 16.68], [5.61, 0.22, 16.93], [1.64, 5.5, 16.95], [1.64, 2.56, 17.5], [4.45, 3.56, 18.08], [0.22, 2.63, 18.49], [3.02, 2.66, 18.51], [5.3, 0.0, 18.61], [1.53, 5.56, 18.69], [4.34, 5.03, 18.99], [5.61, 6.17, 19.26], [5.61, 1.35, 19.65], [2.81, 5.22, 19.81], [2.81, 2.3, 20.2], [1.53, 1.16, 20.47], [4.34, 1.69, 20.78], [2.49, 3.88, 20.87], [0.22, 6.51, 20.94], [3.04, 6.49, 20.96], [1.65, 7.41, 21.34], [4.45, 6.44, 21.95], [4.48, 1.63, 22.51], [2.83, 4.11, 22.55], [4.35, 4.93, 22.82], [3.08, 2.48, 23.11], [1.74, 0.03, 23.11], [4.54, 15.47, 23.06], [0.25, 2.47, 23.11], [1.55, 4.9, 23.45], [0.03, 4.11, 23.65], [1.67, 1.66, 23.7], [1.58, 6.47, 24.22], [4.35, 7.53, 24.72], [0.15, 6.68, 25.23], [2.95, 6.63, 25.28], [5.36, 4.0, 25.36], [1.67, 1.83, 25.42], [4.51, 0.99, 25.72], [4.85, 2.67, 26.27], [2.96, 1.46, 26.48], [5.57, 8.5, 6.96], [2.64, 10.08, 7.58], [1.6, 8.8, 7.1], [4.28, 9.38, 7.43], [2.19, 11.58, 7.23], [0.08, 14.63, 7.45], [2.95, 14.06, 7.8], [1.68, 15.06, 8.06], [4.45, 14.17, 8.57], [4.41, 9.33, 9.25], [2.66, 12.46, 8.55], [4.35, 12.6, 9.24], [2.89, 10.05, 9.4], [1.59, 15.47, 9.73], [4.46, 15.45, 9.74], [0.17, 10.17, 9.73], [1.47, 12.72, 9.86], [5.58, 11.85, 10.17], [1.6, 9.36, 10.26], [1.62, 14.16, 10.81], [4.44, 15.14, 11.41], [0.22, 14.25, 11.83], [3.02, 14.25, 11.81], [5.3, 11.62, 11.9], [1.53, 9.43, 11.98], [4.34, 8.9, 12.29], [5.61, 10.05, 12.56], [5.61, 12.97, 12.94], [2.81, 9.09, 13.11], [2.81, 13.92, 13.49], [1.53, 12.77, 13.76], [4.34, 13.3, 14.06], [2.49, 15.49, 14.14], [0.22, 10.41, 14.24], [3.02, 10.37, 14.26], [1.64, 11.3, 14.68], [4.45, 10.3, 15.25], [4.45, 13.24, 15.8], [2.81, 7.97, 15.83], [4.34, 8.77, 16.07], [3.02, 14.07, 16.35], [1.64, 11.62, 16.38], [4.45, 11.62, 16.38], [0.22, 14.07, 16.4], [1.53, 8.77, 16.68], [5.61, 7.97, 16.93], [1.64, 13.24, 16.95], [1.64, 10.3, 17.5], [4.45, 11.3, 18.08], [0.22, 10.37, 18.49], [3.02, 10.41, 18.51], [5.3, 7.74, 18.61], [1.53, 13.3, 18.69], [4.34, 12.77, 18.99], [5.61, 13.92, 19.26], [5.61, 9.09, 19.65], [2.81, 12.97, 19.81], [2.81, 10.05, 20.2], [1.53, 8.9, 20.47], [4.33, 9.44, 20.75], [2.48, 11.62, 20.86], [0.25, 14.27, 20.95], [3.05, 14.24, 20.98], [1.67, 15.19, 21.4], [4.48, 14.16, 21.94], [4.42, 9.41, 22.47], [2.79, 11.86, 22.54], [4.34, 12.66, 22.81], [2.98, 10.21, 23.05], [1.61, 7.71, 23.01], [4.41, 7.78, 23.03], [0.19, 10.27, 23.01], [1.55, 12.67, 23.46], [5.61, 11.87, 23.68], [1.56, 9.35, 23.49], [1.83, 14.22, 24.26], [4.61, 15.04, 24.71], [0.49, 14.44, 25.33], [3.23, 14.15, 25.26], [5.33, 11.64, 25.4], [1.36, 9.24, 25.2], [4.2, 9.04, 25.55], [5.61, 10.01, 25.98], [2.63, 9.75, 26.22], [1.1, 9.86, 41.04], [4.11, 2.12, 41.04], [5.32, 7.54, 40.78], [5.51, 15.29, 40.78], [2.56, 7.15, 40.21], [2.65, 14.9, 40.21], [2.51, 12.11, 40.21], [2.71, 4.37, 40.21], [5.37, 12.72, 39.81], [5.45, 4.98, 39.81], [4.0, 9.87, 39.62], [1.22, 2.12, 39.62], [1.27, 10.38, 38.07], [3.94, 2.64, 38.07], [0.0, 7.56, 37.98], [5.22, 15.3, 37.98], [2.85, 8.14, 37.61], [2.37, 0.4, 37.61], [2.78, 13.13, 37.59], [2.43, 5.38, 37.59], [0.02, 12.73, 36.99], [5.2, 4.98, 36.99], [4.22, 10.31, 36.45], [0.99, 2.56, 36.45], [4.06, 7.05, 35.25], [1.16, 14.8, 35.25], [1.4, 8.64, 35.19], [3.81, 0.9, 35.19], [3.82, 3.84, 34.78], [1.4, 11.58, 34.79], [1.15, 5.43, 34.72], [4.07, 13.17, 34.72], [1.0, 2.21, 33.51], [4.21, 9.95, 33.51], [5.2, 15.28, 33.01], [0.02, 7.53, 33.01], [2.44, 14.87, 32.4], [2.78, 7.12, 32.4], [2.39, 4.35, 32.36], [2.83, 12.09, 32.36], [5.25, 4.96, 31.98], [5.58, 12.71, 31.98], [3.96, 2.12, 31.9], [1.25, 9.87, 31.9], [1.21, 2.66, 30.29], [4.02, 10.36, 30.38], [5.42, 15.32, 30.2], [5.41, 7.47, 30.26], [2.65, 0.38, 29.8], [2.47, 8.1, 29.85], [2.87, 5.36, 29.64], [2.38, 13.08, 29.78], [0.14, 4.99, 28.98], [5.21, 12.71, 29.23], [4.09, 2.61, 28.76], [1.1, 10.22, 28.65], [3.71, 14.67, 27.45], [1.42, 7.19, 27.06], [0.75, 0.6, 27.22], [4.21, 8.59, 27.87], [3.85, 11.81, 27.15], [1.56, 3.71, 26.89], [0.99, 12.87, 26.77], [4.35, 5.48, 26.65]], "relaxed_positions_A": [[5.57, 0.75, 6.96], [2.64, 2.34, 7.58], [1.6, 1.05, 7.1], [4.28, 1.63, 7.43], [2.19, 3.83, 7.23], [0.08, 6.88, 7.45], [2.95, 6.31, 7.8], [1.68, 7.31, 8.06], [4.45, 6.42, 8.57], [4.41, 1.58, 9.25], [2.66, 4.72, 8.55], [4.35, 4.86, 9.24], [2.89, 2.3, 9.4], [1.59, 7.73, 9.73], [4.46, 7.7, 9.74], [0.17, 2.43, 9.73], [1.47, 4.97, 9.86], [5.58, 4.11, 10.17], [1.6, 1.61, 10.26], [1.62, 6.41, 10.81], [4.44, 7.4, 11.41], [0.22, 6.51, 11.83], [3.02, 6.5, 11.81], [5.3, 3.87, 11.9], [1.53, 1.69, 11.98], [4.34, 1.16, 12.29], [5.61, 2.3, 12.56], [5.61, 5.22, 12.94], [2.81, 1.35, 13.11], [2.81, 6.17, 13.49], [1.53, 5.03, 13.76], [4.34, 5.56, 14.06], [2.49, 7.74, 14.14], [0.22, 2.66, 14.24], [3.02, 2.63, 14.26], [1.64, 3.56, 14.68], [4.45, 2.56, 15.25], [4.45, 5.5, 15.8], [2.81, 0.22, 15.83], [4.34, 1.03, 16.07], [3.02, 6.32, 16.35], [1.64, 3.87, 16.38], [4.45, 3.87, 16.38], [0.22, 6.32, 16.4], [1.53, 1.03, 16.68], [5.61, 0.22, 16.93], [1.64, 5.5, 16.95], [1.64, 2.56, 17.5], [4.45, 3.56, 18.08], [0.22, 2.63, 18.49], [3.02, 2.66, 18.51], [5.3, 0.0, 18.61], [1.53, 5.56, 18.69], [4.34, 5.03, 18.99], [5.61, 6.17, 19.26], [5.61, 1.35, 19.65], [2.81, 5.22, 19.81], [2.81, 2.3, 20.2], [1.53, 1.16, 20.47], [4.34, 1.69, 20.78], [2.5, 3.88, 20.86], [0.22, 6.52, 20.94], [3.04, 6.5, 20.95], [1.65, 7.41, 21.35], [4.45, 6.44, 21.96], [4.48, 1.63, 22.52], [2.82, 4.1, 22.56], [4.35, 4.92, 22.82], [3.07, 2.47, 23.09], [1.76, 0.02, 23.13], [4.55, 15.47, 23.07], [0.24, 2.47, 23.13], [1.55, 4.89, 23.47], [0.01, 4.11, 23.69], [1.67, 1.67, 23.71], [1.6, 6.46, 24.24], [4.37, 7.53, 24.74], [0.17, 6.65, 25.21], [2.97, 6.63, 25.29], [5.28, 3.99, 25.39], [1.66, 1.91, 25.43], [4.47, 0.99, 25.73], [4.86, 2.64, 26.3], [2.92, 1.48, 26.5], [5.57, 8.5, 6.96], [2.64, 10.08, 7.58], [1.6, 8.8, 7.1], [4.28, 9.38, 7.43], [2.19, 11.58, 7.23], [0.08, 14.63, 7.45], [2.95, 14.06, 7.8], [1.68, 15.06, 8.06], [4.45, 14.17, 8.57], [4.41, 9.33, 9.25], [2.66, 12.46, 8.55], [4.35, 12.6, 9.24], [2.89, 10.05, 9.4], [1.59, 15.47, 9.73], [4.46, 15.45, 9.74], [0.17, 10.17, 9.73], [1.47, 12.72, 9.86], [5.58, 11.85, 10.17], [1.6, 9.36, 10.26], [1.62, 14.16, 10.81], [4.44, 15.14, 11.41], [0.22, 14.25, 11.83], [3.02, 14.25, 11.81], [5.3, 11.62, 11.9], [1.53, 9.43, 11.98], [4.34, 8.9, 12.29], [5.61, 10.05, 12.56], [5.61, 12.97, 12.94], [2.81, 9.09, 13.11], [2.81, 13.92, 13.49], [1.53, 12.77, 13.76], [4.34, 13.3, 14.06], [2.49, 15.49, 14.14], [0.22, 10.41, 14.24], [3.02, 10.37, 14.26], [1.64, 11.3, 14.68], [4.45, 10.3, 15.25], [4.45, 13.24, 15.8], [2.81, 7.97, 15.83], [4.34, 8.77, 16.07], [3.02, 14.07, 16.35], [1.64, 11.62, 16.38], [4.45, 11.62, 16.38], [0.22, 14.07, 16.4], [1.53, 8.77, 16.68], [5.61, 7.97, 16.93], [1.64, 13.24, 16.95], [1.64, 10.3, 17.5], [4.45, 11.3, 18.08], [0.22, 10.37, 18.49], [3.02, 10.41, 18.51], [5.3, 7.74, 18.61], [1.53, 13.3, 18.69], [4.34, 12.77, 18.99], [5.61, 13.92, 19.26], [5.61, 9.09, 19.65], [2.81, 12.97, 19.81], [2.81, 10.05, 20.2], [1.53, 8.9, 20.47], [4.33, 9.43, 20.75], [2.49, 11.62, 20.85], [0.25, 14.27, 20.95], [3.04, 14.25, 20.97], [1.67, 15.19, 21.42], [4.48, 14.17, 21.94], [4.43, 9.41, 22.47], [2.8, 11.86, 22.54], [4.35, 12.65, 22.78], [3.0, 10.21, 23.05], [1.63, 7.72, 23.03], [4.42, 7.78, 23.03], [0.21, 10.25, 23.0], [1.56, 12.67, 23.46], [5.62, 11.86, 23.65], [1.57, 9.35, 23.53], [1.86, 14.2, 24.3], [4.63, 15.04, 24.75], [0.53, 14.47, 25.36], [3.29, 14.08, 25.28], [5.29, 11.64, 25.33], [1.38, 9.28, 25.24], [4.23, 9.02, 25.59], [5.61, 10.07, 26.05], [2.68, 9.73, 26.27], [0.94, 9.84, 41.07], [3.95, 2.09, 41.07], [5.16, 7.52, 40.81], [5.34, 15.27, 40.81], [2.4, 7.13, 40.24], [2.49, 14.87, 40.23], [2.35, 12.09, 40.23], [2.54, 4.35, 40.23], [5.21, 12.7, 39.83], [5.29, 4.95, 39.83], [3.84, 9.85, 39.64], [1.05, 2.1, 39.64], [1.11, 10.36, 38.1], [3.78, 2.61, 38.09], [-0.16, 7.54, 38.0], [5.06, 15.28, 38.0], [2.69, 8.12, 37.63], [2.21, 0.37, 37.63], [2.62, 13.1, 37.61], [2.27, 5.36, 37.61], [-0.14, 12.71, 37.01], [5.03, 4.96, 37.01], [4.06, 10.28, 36.47], [0.83, 2.54, 36.47], [3.9, 7.03, 35.27], [0.99, 14.77, 35.27], [1.24, 8.62, 35.21], [3.65, 0.88, 35.21], [3.66, 3.82, 34.81], [1.24, 11.56, 34.81], [0.99, 5.41, 34.75], [3.9, 13.15, 34.75], [0.84, 2.18, 33.53], [4.05, 9.92, 33.53], [5.04, 15.26, 33.03], [-0.14, 7.51, 33.03], [2.28, 14.84, 32.43], [2.61, 7.1, 32.43], [2.23, 4.32, 32.38], [2.66, 12.07, 32.38], [5.09, 4.94, 32.01], [5.42, 12.69, 32.01], [3.8, 2.1, 31.92], [1.09, 9.85, 31.92], [1.09, 2.65, 30.35], [3.85, 10.34, 30.39], [5.31, 15.3, 30.23], [5.23, 7.42, 30.3], [2.52, 0.36, 29.85], [2.29, 8.08, 29.87], [2.76, 5.35, 29.64], [2.16, 13.05, 29.75], [0.03, 4.96, 29.04], [4.92, 12.7, 29.22], [3.95, 2.59, 28.76], [0.96, 10.25, 28.68], [3.66, 14.76, 27.54], [1.36, 7.25, 27.08], [0.73, 0.61, 27.27], [4.18, 8.47, 27.91], [3.49, 12.1, 26.83], [1.54, 3.78, 26.92], [0.67, 12.89, 26.85], [4.32, 5.55, 26.72]], "largest_force_eV_per_A": 0.075}, "notes_on_the_results": {"warnings": ["Alone, the slab of Si₃N₄ has states deep in its gap, as a face that isn't fully reconstructed does. Its bare levels, the dipole and the work may therefore be far from a real surface's, and so may the line-up where the crystals hardly bond.", "Alone, the slab of Si₃N₄ has rearranged, moving an atom of Si by 2.0 Å. Its bare levels are that slab's, and the work is measured against it."]}, "run_times": ["structure search with the learned potential PET-MAD and D3 (232 atoms): 1,868 s on 16 vCPUs (AMD EPYC).", "r²SCAN+rVV10 potentials and edges of a bulk crystal in our DFT code (28 atoms): 8 s on 16 vCPUs (AMD EPYC).", "HSE06 band edges of a bulk crystal in our DFT code (28 atoms): 12 s on 16 vCPUs (AMD EPYC).", "r²SCAN+rVV10 relaxation of a slab in our DFT code, 7 runs (64 to 232 atoms): 145 to 1,324 s each on 16 vCPUs (AMD EPYC).", "r²SCAN+rVV10 single point of a slab in our DFT code, 7 runs (64 to 232 atoms): 76 to 507 s each on 16 vCPUs (AMD EPYC, Intel Xeon)."]}